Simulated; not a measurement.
{"subject": "Segregation of Cl to the Σ5 (210)[001] symmetric tilt boundary of Au (fcc)", "series": ["Guests at the Σ5 (210)[001] symmetric tilt boundary of Au (fcc), in which the guest changes", "Cl at the grain boundaries of Au (fcc), in which the boundary changes", "Cl at the Σ5 (210)[001] symmetric tilt boundary of fcc metals, in which the host changes"], "method": "Plane-wave PAW r²SCAN, at a cutoff of 420 eV, with no spin–orbit coupling, zero-point energy or entropy. The periodic cell has 116 sites and one guest for every 0.76 nm² of the boundary, 8.2 Å from its images. Its size is fixed, and its second boundary, whose atoms are held, is 13.7 Å away. The learned potential PET-MAD proposed forms at the boundary from 82 starts. r²SCAN relaxed 8 of those forms, mostly the likeliest to be lowest. The perfect crystal, in a cell of 108 sites, was searched likewise. The starts had the guest both on sites and in holes, and an atom that it replaces goes to the perfect crystal. The boundary has more symmetry than the whole cell, so some of the forms that were relaxed may be near copies. Only the lowest of any that match is listed. A guest beside a vacancy wasn't tried, and a large one may lie lower there. Relaxations ran to 0.015 eV/Å, looser than the program's default, on 5 k-points with a Gaussian smearing of 0.25 eV. Each energy is a single point on 26 k-points, at a smearing of 0.15 eV, with a search for lower electronic states, extrapolated to no smearing. In those the program solves a few k-points and interpolates to the rest, which isn't its default, and the search's trials take a coarser mesh. The other cells' meshes are about as dense. The other methods are such single points on r²SCAN's lowest structures, scaled to their own volume of Au: PBEsol (390 eV, lengths × 0.9893) and RPBE (390 eV, lengths × 1.0183). Neighbours are an element's atoms up to 1.25 times as far as its nearest. A segregation energy is a form's energy less that of the guest's lowest form in the perfect crystal, so a negative one means that the boundary binds it. Whether the guest would dissolve or precipitate isn't tested.", "known_errors": "In our tests on 14 cases in metals, twice the area moved the lowest segregation energy by 0.04 eV on average (6% of the mean size, and at most 0.20 eV), and the change in the work of separation by 0.05 eV on average (5% of the mean size, and at most 0.39 eV). Harder searches on other potentials found a form over 0.05 eV lower, in the bulk or at the boundary, in none of 40 random cases, and on the faces in 1 of 40.", "lab_check": "This sort missed its lab check, of segregation energies in metals. Differences between guests' enthalpies in one metal were off by 0.43 eV, or 139% of their measured size. The median of three of our higher-energy boundaries stood for a polycrystal. Ours is the lowest site's energy at 0 K, while a measurement is made hot, and averages over many sites.", "clean_boundary": {"method": "r²SCAN", "crystal": "fcc", "sigma": 5, "disorientation_deg": 36.87, "energy_J_m2": 0.393, "excess_volume_A": 0.35, "work_of_separation_J_m2": 1.65, "roomiest_hole_radius_A": 2.23, "roomiest_hole_radius_in_the_bulk_A": 2.06, "repeat_in_coincidence_cells": 4, "found_by": "A search of 22,169 trials on interatomic potentials, ranked by the learned PET-MAD, varied the grains' slide, the boundary's number of atoms and its repeat, at the crystal's composition. r²SCAN relaxed the lowest candidates, and this is the lowest of those that ended soundly, or the simplest that ties with it. Another form lies within 3% of its energy."}, "in_the_perfect_crystal": [{"form": "in place of Au", "r²SCAN": {"site_without_the_guest": {"neighbours": "12 Au at a mean 2.92 Å", "Voronoi_volume_A3": 17.5}, "guest_to_neighbours_A": {"Au": [2.96, 2.96, 2.96, 2.96, 2.97, 2.97, 2.97, 2.98, 2.98, 2.98, 2.98, 2.98]}, "guest_Voronoi_volume_A3": 18.6, "largest_move_of_the_host_A": 0.06, "guest_Bader_charge_e": -0.44}}], "at_the_boundary": [{"form": "in place of Au, 0.6 Å from the plane (the roomiest site)", "r²SCAN": {"site_without_the_guest": {"neighbours": "12 Au at a mean 3.07 Å", "Voronoi_volume_A3": 20.0}, "guest_to_neighbours_A": {"Au": [2.84, 2.87, 2.94, 2.97, 2.98, 3.0, 3.18, 3.19, 3.4, 3.43, 3.46, 3.5]}, "guest_Voronoi_volume_A3": 21.6, "largest_move_of_the_host_A": 0.23, "guest_Bader_charge_e": -0.46, "segregation_energy_eV": -0.8}}, {"form": "in place of Au, 1.3 Å from the plane", "r²SCAN": {"site_without_the_guest": {"neighbours": "12 Au at a mean 3.02 Å", "Voronoi_volume_A3": 19.2}, "guest_off_that_site_A": 0.48, "guest_to_neighbours_A": {"Au": [2.6, 2.74, 3.04, 3.06, 3.14, 3.14, 3.2, 3.21, 3.21]}, "guest_Voronoi_volume_A3": 20.9, "largest_move_of_the_host_A": 0.24, "guest_Bader_charge_e": -0.45, "segregation_energy_eV": -0.75}}, {"form": "in place of Au, 1.4 Å from the plane", "r²SCAN": {"site_without_the_guest": {"neighbours": "11 Au at a mean 2.95 Å", "Voronoi_volume_A3": 18.9}, "guest_off_that_site_A": 0.56, "guest_to_neighbours_A": {"Au": [2.61, 2.75, 2.84, 2.92, 3.12, 3.18]}, "guest_Voronoi_volume_A3": 21.1, "largest_move_of_the_host_A": 0.6, "guest_Bader_charge_e": -0.44, "segregation_energy_eV": -0.68}}, {"form": "in place of Au, 2.5 Å from the plane", "r²SCAN": {"site_without_the_guest": {"neighbours": "11 Au at a mean 2.92 Å", "Voronoi_volume_A3": 18.7}, "guest_off_that_site_A": 0.65, "guest_to_neighbours_A": {"Au": [2.71, 2.73, 2.74, 3.08, 3.13, 3.14, 3.28, 3.3, 3.31, 3.33]}, "guest_Voronoi_volume_A3": 20.7, "largest_move_of_the_host_A": 0.48, "guest_Bader_charge_e": -0.44, "segregation_energy_eV": -0.66}}, {"form": "in place of Au, 1.9 Å from the plane", "r²SCAN": {"site_without_the_guest": {"neighbours": "11 Au at a mean 2.91 Å", "Voronoi_volume_A3": 18.2}, "guest_off_that_site_A": 0.74, "guest_to_neighbours_A": {"Au": [2.56, 2.71, 2.82, 2.95, 3.07, 3.11]}, "guest_Voronoi_volume_A3": 21.0, "largest_move_of_the_host_A": 0.4, "guest_Bader_charge_e": -0.43, "segregation_energy_eV": -0.54}}, {"form": "in place of Au, 2.5 Å from the plane (the tightest site)", "r²SCAN": {"site_without_the_guest": {"neighbours": "11 Au at a mean 2.87 Å", "Voronoi_volume_A3": 17.2}, "guest_off_that_site_A": 0.54, "guest_to_neighbours_A": {"Au": [2.55, 2.56, 2.8, 2.81, 2.84, 3.02, 3.02]}, "guest_Voronoi_volume_A3": 18.4, "largest_move_of_the_host_A": 0.23, "guest_Bader_charge_e": -0.4, "segregation_energy_eV": -0.06}}], "lowest_form": {"segregation_energy_eV": {"r²SCAN": -0.8, "PBEsol": -0.86, "RPBE": -0.76}, "agreement": "The methods agree on the sign. In r²SCAN, PBEsol and RPBE the boundary binds the guest. They span 0.10 eV, or 12% of the largest."}, "cohesion": {"method": "The cell is parted at the weakest cut that was found for the clean boundary (others may be as weak) by 13 Å of vacuum, with a dipole correction, and relaxed. The change in the work of separation is the guest's energy on the faces less that in its lowest form at the boundary (Rice and Wang's measure), so a positive one strengthens it and a negative one embrittles it. This is ideal brittle parting, with no plasticity, and it matters only as far as the guest gathers there. r²SCAN relaxed 5 of the potential's forms on the faces.", "lab_check": "This sort passed its lab check, of the sign of a guest's effect on cohesion in metals. Most of those measurements are loose, and the size of the change is unchecked.", "with_the_guest_in_its_lowest_form_on_or_just_under_either_face": {"form": "added, 1.6 Å beyond the outermost plane of a face", "r²SCAN": {"guest_to_neighbours_A": {"Au": [2.45, 2.47]}, "largest_move_of_the_host_A": 0.28, "guest_Bader_charge_e": -0.42, "change_in_work_function_eV": 0.5, "segregation_energy_eV": -2.54}, "change_in_work_of_separation_eV_per_guest": {"r²SCAN": -1.74, "PBEsol": -1.88, "RPBE": -1.68}, "at_this_coverage": {"r²SCAN": {"J_m2": -0.37, "percent_of_the_clean_work": -22.2}}, "agreement": "The methods agree on the sign. In r²SCAN, PBEsol and RPBE it lowers the work of separation of the boundary. They span 0.20 eV, or 11% of the largest."}, "with_the_guest_left_where_that_cut_finds_it": {"form": "1.7 Å beyond the outermost plane of a face, with one Au site left empty 2.3 Å away", "r²SCAN": {"site_without_the_guest": {"neighbours": "7 Au at a mean 2.80 Å"}, "guest_off_that_site_A": 2.33, "guest_to_neighbours_A": {"Au": [2.41, 2.53]}, "largest_move_of_the_host_A": 0.4, "guest_Bader_charge_e": -0.42, "change_in_work_function_eV": 0.52, "segregation_energy_eV": -2.08}, "change_in_work_of_separation_eV_per_guest": {"r²SCAN": -1.28, "PBEsol": -1.44, "RPBE": -1.28}, "at_this_coverage": {"r²SCAN": {"J_m2": -0.27, "percent_of_the_clean_work": -16.3}}, "agreement": "The methods agree on the sign. In r²SCAN, PBEsol and RPBE it lowers the work of this parting, which isn't the easiest. They span 0.16 eV, or 11% of the largest."}}, "structure": {"about": "The lowest form at the boundary, relaxed in r²SCAN, in Å, from the guest outwards. The boundary is normal to z.", "cell": [[8.249, 0.0, 0.0], [0.0, 9.223, 0.0], [0.0, 0.0, 27.448]], "atoms": "Cl 0.00 0.00 0.00; Au 1.67 -2.29 0.15; Au -1.73 -2.28 0.15; Au 2.00 1.51 -1.54; Au 2.09 -0.24 2.09; Au -2.05 1.51 -1.54; Au -2.17 -0.24 2.06; Au -1.60 2.46 1.23; Au 1.56 2.48 1.26; Au -0.03 0.56 -3.36; Au 2.03 -1.22 -2.47; Au -2.09 -1.22 -2.47; Au -0.03 1.43 3.20; Au -0.03 -3.18 -1.80; Au -0.05 -1.29 3.81; Au -0.03 3.27 -2.49; Au 4.10 -0.31 -0.61; Au -0.03 -4.39 1.20; Au 1.89 -3.13 2.88; Au -1.97 -3.13 2.88; Au 4.10 2.38 0.12; Au 2.05 4.30 -0.74; Au -2.11 4.31 -0.74; Au 4.09 -2.23 1.37; Au -0.03 -2.13 -4.41; Au 4.09 1.60 2.91; Au 4.10 -3.02 -1.51; Au 2.06 0.61 4.87; Au -2.13 0.62 4.85; Au 4.09 0.60 -3.37; Au 2.02 2.44 -4.32; Au -2.09 2.45 -4.32; Au 2.00 3.38 3.88; Au -2.08 3.39 3.85; Au 2.03 -0.30 -5.24; Au -2.10 -0.31 -5.22; Au 2.07 -3.98 -3.48; Au -2.14 -3.98 -3.47; Au 4.09 -1.21 3.96; Au 4.09 3.41 -2.53; Au -0.04 -4.05 4.73; Au 4.07 4.32 2.07; Au -0.04 2.48 5.82; Au -0.03 1.54 -6.16; Au 4.09 -2.14 -4.39; Au 2.00 -2.18 5.68; Au -2.08 -2.18 5.69; Au -0.05 -0.31 6.64; Au -0.04 4.32 -5.26; Au 2.02 -3.06 -6.23; Au -0.04 -1.22 -7.15; Au -2.10 -3.06 -6.24; Au 4.09 -3.99 4.76; Au 4.09 2.47 5.74; Au 4.08 1.53 -6.13; Au 4.09 -0.31 6.68; Au 4.10 4.30 -5.29; Au 2.02 1.54 7.61; Au -2.11 1.54 7.61; Au 2.02 3.39 -7.07; Au -0.04 -3.09 7.53; Au -2.10 3.38 -7.11; Au 2.03 4.30 6.62; Au -2.11 4.30 6.61; Au -2.11 0.59 -7.95; Au 2.02 0.59 -8.01; Au 4.08 -1.23 -7.15; Au 2.01 -1.23 8.45; Au -2.10 -1.24 8.48; Au -0.05 -3.98 -8.06; Au 4.08 -3.08 7.52; Au -0.04 3.39 8.54; Au 0.01 2.46 -8.90; Au -0.05 0.62 9.43; Au 2.02 -2.16 -8.99; Au -2.11 -2.09 -9.04; Au 4.09 -3.98 -8.06; Au -0.07 -0.31 -9.92; Au 4.08 3.38 8.52; Au 4.03 2.46 -8.88; Au 4.09 0.63 9.43; Au -2.11 -4.02 9.33; Au 2.02 -4.03 9.39; Au 0.01 -2.16 10.27; Au 4.10 -0.31 -9.93; Au 2.02 2.44 10.37; Au -2.11 1.68 -10.53; Au -2.11 2.52 10.41; Au 2.02 4.29 -9.85; Au -2.11 4.39 -9.89; Au 2.01 1.47 -10.82; Au 4.02 -2.15 10.26; Au -0.14 -3.03 -10.85; Au 2.01 -0.32 11.23; Au -2.11 -0.22 11.27; Au 2.01 -1.26 -11.70; Au -4.09 -3.04 -10.85; Au -0.08 4.30 11.31; Au 0.00 3.30 -11.69; Au -0.14 1.57 12.23; Au -2.12 -2.93 11.91; Au -0.59 0.65 -12.54; Au -2.12 -1.75 -12.43; Au 2.01 -3.14 12.20; Au 4.10 4.29 11.31; Au 4.02 3.31 -11.68; Au -4.09 1.57 12.23; Au -3.64 0.65 -12.54; Au 0.00 -1.31 13.07; Au 2.01 -3.91 -12.48; Au 2.01 3.35 13.07; Au 4.02 -1.30 13.06; Au 2.01 0.70 -13.59; Au -2.12 2.87 -13.64; Au -0.59 -3.96 -13.53; Au -3.64 -3.96 -13.53"}, "run_times": ["relaxations with the learned potential PET-MAD, which propose the guest's sites, 3 runs (108 to 116 atoms): 121 to 620 s each on 16 vCPUs (AMD EPYC).", "r²SCAN relaxation, 18 runs (108 to 117 atoms): 86 to 510 s each on 8 vCPUs (AMD EPYC, AMD EPYC 9755, Intel Xeon, Intel Xeon 6975P-C).", "r²SCAN single point, with a search for lower electronic states, in the DFT code (108 atoms): 35 s on one H200.", "r²SCAN single point, with a search for lower electronic states, in the DFT code, 3 runs (108 to 116 atoms): 400 to 1,155 s each on 16 vCPUs (Intel Xeon, Intel Xeon Platinum 8488C).", "PBEsol stresses of the perfect crystal, for its lattice, in the DFT code (1 atoms): 5 s on 16 vCPUs (AMD EPYC).", "PBEsol single point, with a search for lower electronic states, in the DFT code, 5 runs (108 to 117 atoms): 21 to 32 s each on one H100.", "PBEsol single point, with a search for lower electronic states, in the DFT code, 2 runs (108 to 116 atoms): 198 to 327 s each on 16 vCPUs (AMD EPYC, Intel Xeon).", "RPBE stresses of the perfect crystal, for its lattice, in the DFT code (1 atoms): 8 s on 16 vCPUs (AMD EPYC).", "RPBE single point, with a search for lower electronic states, in the DFT code, 5 runs (108 to 117 atoms): 21 to 34 s each on one H100.", "RPBE single point, with a search for lower electronic states, in the DFT code, 2 runs (108 to 116 atoms): 96 to 283 s each on 16 vCPUs (AMD EPYC).", "r²SCAN single point, with a search for lower electronic states, in the DFT code, 10 runs (116 to 117 atoms): 32 to 51 s each on one H100.", "r²SCAN relaxation (116 atoms): 128 s on 16 vCPUs (AMD EPYC).", "r²SCAN relaxation, 6 runs (116 to 117 atoms): 14 to 28 s each on one H100."]}